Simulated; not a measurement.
{"material": "Fm-3m Co₂MnSi(111) on C2/m MnPS₃(001)", "family": "metals on semiconductors and insulators", "design": {"substrate": "MnPS3", "film": "Co2MnSi", "fit": 1}, "method": "One abrupt interface between two stoichiometric slabs in vacuum, at 0 K, with the film strained to the substrate. Indices are on the axes of each space group's standard setting. Each crystal was relaxed beforehand in r²SCAN+rVV10 in VASP. The learned potential PET-MAD ranked its faces and endings, and with D3 chose the arrangement, and but for magnetic metals and some other magnets set the film's thinning and inner displacements and each slab's far face, which DFT holds as they are. r²SCAN+rVV10 in our DFT code (PAW, 480 eV, dipole correction) relaxed up to 6 Å on each side of the interface, and the same atoms of each slab alone, for up to three pairs of endings. The values are those of the pair with the highest work of separation less the cost of its two cuts, which is the potential's less what the bare slabs gain in DFT. Band edges are those of the unstrained bulk crystals in HSE06, plus any spin–orbit shift from r²SCAN in VASP, lined up by the atoms' potentials in each slab's middle, and followed to the interface along any field there.", "check_against_measurements": {"summary": "The barriers were compared with published measurements on 249 pairs, whatever face was measured and with a pair's two barriers related by its measured gap, and were 0.45 eV off for electrons and 0.53 for holes (root mean square), with the largest misses on wide gaps. Their differences between two substrates under one metal beat predicting none, though for electrons only narrowly without the gaps of over 5 eV, but those between two metals on one substrate didn't: they were 0.44 eV off against 0.38, though 70% of those measured at 0.2 eV or more had the right sign. The works were compared with those of 62 pairs, mostly from liquid drops on ceramics or glass and then raised by 28% (the median by which the solid metals' calculated surface energies exceed their liquids' measured surface tensions), and were 0.76 J/m² too high on average, most of all on nitrides, SiC and diamond, and their differences were worse than predicting none (1.04 against 0.54 J/m²). The dipole is unchecked. Where two metals' barriers were calculated to differ by 0.65 eV or more, the measured difference was typically a third of that, so a ranking of metals is the calculation's, and may not hold in real contacts. The 25 electron barriers that were calculated at 0.6 eV or less, with 1.5 eV or more for holes, were 0.5 eV too low on average. About a fifth of the library was added after this comparison: most of its magnets, ordered alloys and semimetals, every crystal of over 24 atoms, and those with Pr, Nd or a noble gas. Eleven electron barriers with those metals, seven of them Cr's, were then 0.77 eV off, or 0.43 without Cr on BN, which was 2.2 eV too low. Three more were stopped unfinished.", "properties": {"electron barrier": {"bar": "missed, with an error in a change of substrate of 0.63 eV, against a bar of 0.40 and 1.31 for predicting no change", "least_change_taken_as_resolved": "0.65 eV"}, "hole barrier": {"bar": "missed, with an error in a change of substrate of 0.80 eV, against a bar of 0.40 and 1.71 for predicting no change", "least_change_taken_as_resolved": "0.8 eV"}}, "failed": {"a barrier's change between two metals on one substrate": "an error of 0.44 eV, against a bar of 0.40 and 0.38 for predicting no change", "work of separation": "an error in a change of 1.04 J/m², against a bar of 0.45 and 0.54 for predicting no change"}}, "known_limit": "Against measurements of liquid metals on crystals with a gap, this method's works of separation did worse than predicting no change. They are those of ideal, clean faces, and can be many times the measured ones, above all on diamond, SiC and nitrides.", "warnings": ["HSE06 can miss a magnet's gap by over 1 eV. It makes those of iron(III)'s and chromium(III)'s oxides too wide, and those of manganese(II)'s compounds too narrow.", "Only one relative direction of the two magnets' spins was tried.", "Nothing tests how far the two crystals would react in time, or whether this interface could be grown. Other faces, endings or oxygen contents can give very different values."], "caution": "Some of these results are doubtful; see the notes after them.", "substrate": {"formula": "MnPS3", "space_group": "C2/m", "lattice_lengths_A": [6.027, 10.438, 6.794], "face": "(001)", "cells_in_the_ending": 1, "outer_planes_before_relaxing": "S₃, P at 0.5 Å, Mn₂ at 1.6 Å, P at 2.7 Å", "on_the_relaxed_bare_face": "each element's outermost atom lies at a depth of 0.0 Å for S, 0.5 Å for P and 1.6 Å for Mn", "space_group_note": "The group is that without the spins. The cell was relaxed in a magnetic order of lower symmetry.", "hse06_gap_eV": 2.99, "r2scan_rvv10_gap_without_spin_orbit_coupling_eV": 1.91, "spin_orbit_coupling_included": false, "bare_ionisation_energy_eV": 6.69, "bare_electron_affinity_eV": 3.7}, "film": {"formula": "Co2MnSi", "space_group": "Fm-3m", "lattice_lengths_A": [5.573, 5.573, 5.573], "face": "(111)", "cells_in_the_ending": 1, "outer_planes_before_relaxing": "Co, Mn at 0.8 Å, Co at 1.6 Å, Si at 2.4 Å", "on_the_relaxed_bare_face": "each element's outermost atom lies at a depth of 0.0 Å for Co, 0.8 Å for Mn and 2.3 Å for Si", "note": "The lattice lengths are the unstrained crystal's, and the bare levels the strained film's.", "bare_work_function_eV": 3.94}, "fit": "7 cells of Co₂MnSi(111) on 3 of MnPS₃(001), with [12-3] along [010], in 94.4 Å² and 202 atoms; the film is strained by +0.1% and +0.1% in the plane and −0.1% along its normal", "values": {"electron_barrier_eV": 1.3, "hole_barrier_eV": 1.68, "work_of_separation_J_per_m2": 1.94, "shortest_distance_across_A": 2.09, "interface_dipole_eV": -1.07}, "standard_errors": {}, "definitions": {"electron_barrier_eV": "The substrate's conduction edge less the Fermi level.", "hole_barrier_eV": "The Fermi level less the substrate's valence edge.", "work_of_separation_J_per_m2": "The energy to part the interface into two relaxed slabs, with the film still strained.", "shortest_distance_across_A": "The shortest distance between an atom of the substrate and one of the film.", "interface_dipole_eV": "How far joining raises the film's levels against the substrate's, from where a common vacuum level puts them."}, "search": ["the learned potential PET-MAD, with D3's dispersion, relaxed 48 placings of 3 pairs of endings, and has a work of separation of 1.11 J/m² for this one", "MnPS₃ ends, before relaxing and in one cell of its face, in S₃, P at 0.5 Å, Mn₂ at 1.6 Å, P at 2.7 Å", "Co₂MnSi ends, before relaxing and in one cell of its face, in Co, Mn at 0.8 Å, Co at 1.6 Å, Si at 2.4 Å", "the potential has no spin, and was given Mg in place of Mn and Ni in place of Co", "in the search, magnetic MnPS₃ kept its bulk's structure throughout", "in the search, ferromagnetic Co₂MnSi kept its bulk's structure throughout"], "other_endings": ["in the same DFT with Co₂MnSi ending in Mn, Co at 0.8 Å, Si at 1.6 Å, Co at 2.4 Å, which ranks 0.18 J/m² behind: electron barrier 1.21 eV, hole barrier 1.78 eV, dipole −0.77 eV and work of separation 1.67 J/m², with a bare work function of 4.14 eV for Co₂MnSi and Co–S nearest across (its joined cell's furthest atom, of S, moved 1.14 Å; less sure, for the start of a reaction or of mixing and an unsettled relaxation)", "in the same DFT with Co₂MnSi ending in Si, Co at 0.8 Å, Mn at 1.6 Å, Co at 2.4 Å, which ranks 1.33 J/m² behind: electron barrier 1.16 eV, hole barrier 1.82 eV, dipole +0.34 eV and work of separation 0.32 J/m², with a bare work function of 5.21 eV for Co₂MnSi and Si–S nearest across (its joined cell's furthest atom, of Si, moved 0.21 Å)"], "bonding": "shortest distance across 2.09 Å (Co–S, the film's atom first); contacts within 1.17 times their covalent radii and 0.7 Å of both atoms' shortest: Co–S 17.0 per nm² at 2.09–2.63 Å, Co–P 3.2 per nm² at 2.19–2.64 Å, Mn–P 1.1 per nm² at 2.23 Å, Mn–S 7.4 per nm² at 2.25–2.74 Å", "magnetism": ["bulk MnPS₃ is antiferromagnetic, with 4.4 µB on Mn, which came lowest from 10 collinear starts in VASP's r²SCAN before it was relaxed, though another nearly ties with it; longer and non-collinear orders weren't tried, and the real crystal's may differ", "in our DFT code's spheres, which differ from VASP's, its magnetic atoms nearest the interface have 4.0 to 4.2 µB on Mn, against 4.3 µB on Mn at the bare face; inside the slab they have 4.3 µB on Mn", "MnPS₃'s cells are counted as magnetic ones, and its slab's moments needn't cancel", "with spins started as in the bulk, the joined cell has 140.5 µB, and its parts 144.7"], "moments_of_the_structures_atoms_bohr_magnetons": [0.0, -0.0, 0.0, 0.0, 4.33, -4.33, -0.0, 0.0, 0.0, -0.0, -0.0, 0.0, 0.0, 0.0, 4.33, -4.33, -0.0, -0.0, 0.0, -0.0, 0.0, -0.01, 0.0, -0.01, 4.23, -4.21, -0.01, 0.01, 0.02, 0.01, 0.0, -0.0, -0.0, -0.0, 4.33, -4.33, 0.0, -0.0, 0.0, -0.0, -0.0, 0.0, -0.0, 0.0, 4.33, -4.33, -0.0, 0.0, 0.0, -0.0, 0.01, 0.01, -0.01, -0.0, 4.21, -4.03, 0.01, 0.01, 0.06, 0.02, 0.0, -0.0, 0.0, 0.0, 4.33, -4.33, -0.0, 0.0, 0.0, -0.0, -0.0, -0.0, -0.0, -0.0, 4.33, -4.33, 0.0, -0.0, 0.0, -0.0, 0.01, 0.0, 0.0, 0.0, 4.12, -4.16, -0.06, 0.01, 0.02, 0.01, -0.11, 0.88, 3.07, 1.11, -0.07, 1.09, 3.08, 1.04, -0.07, 1.1, 3.03, 1.09, -0.07, 1.19, 3.25, 1.59, -0.11, 0.88, 3.07, 1.11, -0.06, 1.09, 3.08, 1.05, -0.07, 1.09, 3.0, 1.04, -0.06, 1.15, 3.39, 1.11, -0.11, 0.88, 3.07, 1.11, -0.06, 1.09, 3.08, 1.04, -0.07, 1.11, 3.0, 1.02, -0.07, 1.19, 3.36, 1.28, -0.11, 0.86, 3.07, 1.11, -0.06, 1.1, 3.08, 1.04, -0.06, 1.09, 2.98, 1.11, -0.07, 1.16, 2.6, 1.2, -0.11, 0.87, 3.07, 1.11, -0.06, 1.09, 3.08, 1.03, -0.07, 1.1, 3.0, 1.08, -0.06, 1.06, 3.28, 1.26, -0.11, 0.87, 3.07, 1.11, -0.06, 1.08, 3.08, 1.03, -0.06, 1.1, 3.02, 1.05, -0.07, 1.13, 2.66, 1.42, -0.11, 0.87, 3.07, 1.11, -0.06, 1.09, 3.07, 1.07, -0.07, 1.09, 3.02, 1.11, -0.06, 0.93, 3.34, 1.49], "structure": {"cell_A": [[0.0, 10.438, 0.0], [-9.041, 5.219, 0.0], [0.0, 0.0, 43.2]], "symbols": "S S S P Mn Mn P S S S S S S P Mn Mn P S S S S S S P Mn Mn P S S S S S S P Mn Mn P S S S S S S P Mn Mn P S S S S S S P Mn Mn P S S S S S S P Mn Mn P S S S S S S P Mn Mn P S S S S S S P Mn Mn P S S S Si Co Mn Co Si Co Mn Co Si Co Mn Co Si Co Mn Co Si Co Mn Co Si Co Mn Co Si Co Mn Co Si Co Mn Co Si Co Mn Co Si Co Mn Co Si Co Mn Co Si Co Mn Co Si Co Mn Co Si Co Mn Co Si Co Mn Co Si Co Mn Co Si Co Mn Co Si Co Mn Co Si Co Mn Co Si Co Mn Co Si Co Mn Co Si Co Mn Co Si Co Mn Co Si Co Mn Co Si Co Mn Co Si Co Mn Co Si Co Mn Co Si Co Mn Co", "substrate_atoms": 90, "positions_from_the_learned_potential_A": [[-9.02, 13.96, 6.5], [-3.0, 6.92, 6.5], [-8.95, 10.44, 6.51], [-6.99, 10.44, 7.02], [-3.98, 8.69, 8.12], [-0.96, 6.96, 8.12], [-0.96, 10.44, 9.22], [-5.03, 10.44, 9.73], [-7.97, 12.13, 9.74], [-1.94, 8.74, 9.74], [-4.02, 8.74, 13.0], [-1.01, 6.92, 13.0], [-6.96, 10.44, 13.01], [-1.98, 5.22, 13.52], [-1.99, 8.69, 14.62], [-8.01, 12.18, 14.62], [-5.0, 10.44, 15.71], [-3.04, 10.44, 16.23], [-2.97, 6.92, 16.23], [-8.99, 13.96, 16.23], [-2.03, 8.74, 19.5], [-8.06, 12.13, 19.5], [-1.96, 5.22, 19.5], [-9.04, 10.44, 20.02], [0.0, 8.69, 21.11], [-3.01, 6.96, 21.11], [-3.02, 10.44, 22.21], [-1.06, 10.44, 22.72], [-0.98, 6.92, 22.73], [-3.99, 8.74, 22.73], [-6.01, 8.74, 6.5], [-9.02, 6.92, 6.5], [-5.93, 5.22, 6.51], [-3.97, 5.22, 7.02], [-0.96, 3.48, 8.12], [-6.99, 6.96, 8.12], [-6.99, 10.44, 9.22], [-2.02, 5.22, 9.73], [-4.95, 6.92, 9.74], [-7.97, 8.74, 9.74], [-1.01, 3.52, 13.0], [-7.04, 6.92, 13.0], [-3.95, 5.22, 13.01], [-8.01, 5.22, 13.52], [-8.01, 8.69, 14.62], [-5.0, 6.96, 14.62], [-1.99, 5.22, 15.71], [-0.03, 5.22, 16.23], [-8.99, 6.92, 16.23], [-5.98, 8.74, 16.23], [-8.06, 8.74, 19.5], [-5.05, 6.92, 19.5], [-7.99, 5.22, 19.5], [-6.02, 5.22, 20.02], [-6.03, 8.69, 21.11], [0.0, 1.74, 21.11], [-0.0, 5.22, 22.21], [-7.08, 10.44, 22.72], [-7.01, 6.92, 22.73], [-0.98, 3.52, 22.73], [-3.0, 3.52, 6.5], [-6.01, 12.13, 6.5], [-2.92, 10.44, 6.51], [-0.96, 10.44, 7.02], [-6.99, 13.91, 8.12], [-3.98, 12.18, 8.12], [-3.98, 5.22, 9.22], [-8.04, 5.22, 9.73], [-1.94, 1.7, 9.74], [-4.95, 3.52, 9.74], [-7.04, 13.96, 13.0], [-4.02, 12.13, 13.0], [-0.93, 10.44, 13.01], [-5.0, 10.44, 13.52], [-5.0, 3.48, 14.62], [-1.99, 1.74, 14.62], [-8.02, 5.22, 15.71], [-6.06, 5.22, 16.23], [-5.98, 12.13, 16.23], [-2.97, 3.52, 16.23], [-5.05, 3.52, 19.5], [-2.03, 1.7, 19.5], [-4.97, 10.44, 19.5], [-3.01, 10.44, 20.02], [-3.01, 3.48, 21.11], [-6.03, 12.18, 21.11], [-6.03, 5.22, 22.21], [-4.07, 5.22, 22.72], [-3.99, 12.13, 22.73], [-7.01, 13.96, 22.73], [-0.71, 9.46, 36.7], [-2.87, 10.21, 35.89], [-1.14, 1.26, 35.09], [-0.71, 9.46, 34.29], [-2.87, 10.21, 33.48], [-1.14, 1.26, 32.68], [-0.71, 9.46, 31.88], [-2.87, 10.21, 31.07], [-1.14, 1.26, 30.27], [-0.71, 9.46, 29.47], [-2.87, 10.21, 28.66], [-1.14, 1.26, 27.86], [-0.71, 9.46, 27.06], [-2.87, 10.21, 26.25], [-1.14, 1.26, 25.45], [-0.71, 9.46, 24.65], [-4.59, 8.72, 36.7], [-6.74, 9.46, 35.89], [-5.02, 10.95, 35.09], [-4.59, 8.72, 34.29], [-6.74, 9.46, 33.48], [-5.02, 10.95, 32.68], [-4.59, 8.72, 31.88], [-6.74, 9.46, 31.07], [-5.02, 10.95, 30.27], [-4.59, 8.72, 29.47], [-6.74, 9.46, 28.66], [-5.02, 10.95, 27.86], [-4.59, 8.72, 27.06], [-6.74, 9.46, 26.25], [-5.02, 10.95, 25.45], [-4.59, 8.72, 24.65], [-2.0, 5.73, 36.7], [-4.16, 6.48, 35.89], [-2.44, 7.97, 35.09], [-2.0, 5.73, 34.29], [-4.16, 6.48, 33.48], [-2.44, 7.97, 32.68], [-2.0, 5.73, 31.88], [-4.16, 6.48, 31.07], [-2.44, 7.97, 30.27], [-2.0, 5.73, 29.47], [-4.16, 6.48, 28.66], [-2.44, 7.97, 27.86], [-2.0, 5.73, 27.06], [-4.16, 6.48, 26.25], [-2.44, 7.97, 25.45], [-2.0, 5.73, 24.65], [-5.88, 4.99, 36.7], [-8.03, 5.73, 35.89], [-6.31, 7.22, 35.09], [-5.88, 4.99, 34.29], [-8.03, 5.73, 33.48], [-6.31, 7.22, 32.68], [-5.88, 4.99, 31.88], [-8.03, 5.73, 31.07], [-6.31, 7.22, 30.27], [-5.88, 4.99, 29.47], [-8.03, 5.73, 28.66], [-6.31, 7.22, 27.86], [-5.88, 4.99, 27.06], [-8.03, 5.73, 26.25], [-6.31, 7.22, 25.45], [-5.88, 4.99, 24.65], [-3.3, 2.01, 36.7], [-5.45, 13.19, 35.89], [-3.73, 4.24, 35.09], [-3.3, 2.01, 34.29], [-5.45, 13.19, 33.48], [-3.73, 4.24, 32.68], [-3.3, 2.01, 31.88], [-5.45, 13.19, 31.07], [-3.73, 4.24, 30.27], [-3.3, 2.01, 29.47], [-5.45, 13.19, 28.66], [-3.73, 4.24, 27.86], [-3.3, 2.01, 27.06], [-5.45, 13.19, 26.25], [-3.73, 4.24, 25.45], [-3.3, 2.01, 24.65], [-7.17, 11.7, 36.7], [-0.28, 7.22, 35.89], [-7.6, 13.93, 35.09], [-7.17, 11.7, 34.29], [-0.28, 7.22, 33.48], [-7.6, 13.93, 32.68], [-7.17, 11.7, 31.88], [-0.28, 7.22, 31.07], [-7.6, 13.93, 30.27], [-7.17, 11.7, 29.47], [-0.28, 7.22, 28.66], [-7.6, 13.93, 27.86], [-7.17, 11.7, 27.06], [-0.28, 7.22, 26.25], [-7.6, 13.93, 25.45], [-7.17, 11.7, 24.65], [-8.46, 7.97, 36.7], [-1.57, 3.5, 35.89], [-8.89, 10.21, 35.09], [-8.46, 7.97, 34.29], [-1.57, 3.5, 33.48], [-8.89, 10.21, 32.68], [-8.46, 7.97, 31.88], [-1.57, 3.5, 31.07], [-8.89, 10.21, 30.27], [-8.46, 7.97, 29.47], [-1.57, 3.5, 28.66], [-8.89, 10.21, 27.86], [-8.46, 7.97, 27.06], [-1.57, 3.5, 26.25], [-8.89, 10.21, 25.45], [-8.46, 7.97, 24.65]], "relaxed_positions_A": [[-9.02, 13.96, 6.5], [-3.0, 6.92, 6.5], [-8.95, 10.44, 6.51], [-6.99, 10.44, 7.02], [-3.98, 8.69, 8.12], [-0.96, 6.96, 8.12], [-0.96, 10.44, 9.22], [-5.03, 10.44, 9.73], [-7.97, 12.13, 9.74], [-1.94, 8.74, 9.74], [-4.02, 8.74, 13.0], [-1.01, 6.92, 13.0], [-6.96, 10.44, 13.01], [-1.98, 5.22, 13.52], [-1.99, 8.69, 14.62], [-8.01, 12.18, 14.62], [-5.0, 10.44, 15.71], [-3.04, 10.44, 16.23], [-2.97, 6.92, 16.23], [-8.99, 13.96, 16.23], [-2.15, 8.95, 19.56], [-8.32, 12.36, 19.43], [-2.21, 5.41, 19.46], [-9.27, 10.66, 20.03], [-0.01, 8.89, 21.16], [-3.27, 7.04, 21.05], [-3.17, 10.61, 22.26], [-1.13, 10.61, 22.77], [-1.28, 7.17, 22.71], [-4.24, 8.86, 22.53], [-6.01, 8.74, 6.5], [-9.02, 6.92, 6.5], [-5.93, 5.22, 6.51], [-3.97, 5.22, 7.02], [-0.96, 3.48, 8.12], [-6.99, 6.96, 8.12], [-6.99, 10.44, 9.22], [-2.02, 5.22, 9.73], [-4.95, 6.92, 9.74], [-7.97, 8.74, 9.74], [-1.01, 3.52, 13.0], [-7.04, 6.92, 13.0], [-3.95, 5.22, 13.01], [-8.01, 5.22, 13.52], [-8.01, 8.69, 14.62], [-5.0, 6.96, 14.62], [-1.99, 5.22, 15.71], [-0.03, 5.22, 16.23], [-8.99, 6.92, 16.23], [-5.98, 8.74, 16.23], [-8.27, 9.0, 19.31], [-5.24, 7.0, 19.57], [-8.06, 5.26, 19.54], [-6.16, 5.35, 20.53], [-6.28, 8.85, 20.83], [-0.07, 1.84, 20.68], [-0.34, 5.25, 22.23], [-7.29, 10.64, 22.44], [-7.59, 7.4, 22.46], [-1.3, 3.15, 24.04], [-3.0, 3.52, 6.5], [-6.01, 12.13, 6.5], [-2.92, 10.44, 6.51], [-0.96, 10.44, 7.02], [-6.99, 13.91, 8.12], [-3.98, 12.18, 8.12], [-3.98, 5.22, 9.22], [-8.04, 5.22, 9.73], [-1.94, 1.7, 9.74], [-4.95, 3.52, 9.74], [-7.04, 13.96, 13.0], [-4.02, 12.13, 13.0], [-0.93, 10.44, 13.01], [-5.0, 10.44, 13.52], [-5.0, 3.48, 14.62], [-1.99, 1.74, 14.62], [-8.02, 5.22, 15.71], [-6.06, 5.22, 16.23], [-5.98, 12.13, 16.23], [-2.97, 3.52, 16.23], [-5.24, 3.68, 19.59], [-2.21, 1.93, 19.55], [-5.11, 10.66, 19.48], [-3.16, 10.62, 20.06], [-3.27, 3.69, 20.98], [-6.33, 12.44, 20.99], [-5.7, 6.6, 23.31], [-3.72, 4.97, 23.03], [-4.34, 12.21, 22.71], [-7.23, 13.87, 23.13], [-0.55, 9.15, 36.52], [-2.7, 9.89, 35.72], [-0.98, 0.94, 34.91], [-0.55, 9.15, 34.11], [-2.7, 9.89, 33.31], [-0.98, 0.94, 32.5], [-0.55, 9.15, 31.7], [-2.7, 9.89, 30.9], [-0.98, 0.94, 30.09], [-0.55, 9.14, 29.28], [-2.7, 9.88, 28.47], [-0.98, 0.93, 27.67], [-0.56, 9.12, 26.81], [-2.71, 9.86, 26.06], [-0.94, 0.81, 25.22], [-0.42, 9.04, 24.29], [-4.42, 8.4, 36.52], [-6.58, 9.15, 35.72], [-4.85, 10.64, 34.91], [-4.42, 8.4, 34.11], [-6.58, 9.15, 33.31], [-4.85, 10.64, 32.5], [-4.42, 8.4, 31.7], [-6.58, 9.15, 30.9], [-4.85, 10.64, 30.09], [-4.42, 8.4, 29.29], [-6.57, 9.16, 28.49], [-4.85, 10.64, 27.68], [-4.42, 8.4, 26.88], [-6.57, 9.13, 26.11], [-4.86, 10.61, 25.23], [-4.55, 8.25, 24.53], [-1.84, 5.42, 36.52], [-3.99, 6.16, 35.72], [-2.27, 7.65, 34.91], [-1.84, 5.42, 34.11], [-3.99, 6.16, 33.31], [-2.27, 7.65, 32.5], [-1.84, 5.42, 31.7], [-3.99, 6.16, 30.9], [-2.27, 7.65, 30.09], [-1.83, 5.41, 29.28], [-3.97, 6.15, 28.49], [-2.26, 7.65, 27.65], [-1.83, 5.43, 26.85], [-3.99, 6.17, 26.11], [-2.25, 7.64, 25.18], [-1.84, 5.34, 24.4], [-5.71, 4.67, 36.52], [-7.87, 5.42, 35.72], [-6.14, 6.91, 34.91], [-5.71, 4.67, 34.11], [-7.87, 5.42, 33.31], [-6.14, 6.91, 32.5], [-5.71, 4.67, 31.7], [-7.87, 5.42, 30.9], [-6.14, 6.91, 30.09], [-5.71, 4.67, 29.28], [-7.88, 5.41, 28.5], [-6.14, 6.9, 27.77], [-5.7, 4.66, 26.86], [-7.87, 5.41, 26.13], [-6.18, 6.88, 25.48], [-5.77, 4.72, 24.43], [-3.13, 1.69, 36.52], [-5.28, 12.87, 35.72], [-3.56, 3.93, 34.91], [-3.13, 1.69, 34.11], [-5.28, 12.87, 33.31], [-3.56, 3.93, 32.5], [-3.13, 1.69, 31.7], [-5.28, 12.87, 30.9], [-3.56, 3.93, 30.09], [-3.13, 1.68, 29.28], [-5.28, 12.87, 28.49], [-3.55, 3.92, 27.68], [-3.14, 1.67, 26.88], [-5.28, 12.87, 26.1], [-3.61, 3.95, 25.26], [-3.06, 1.71, 24.52], [-7.01, 11.38, 36.52], [-0.12, 6.91, 35.72], [-7.44, 13.62, 34.91], [-7.01, 11.38, 34.11], [-0.12, 6.91, 33.31], [-7.44, 13.62, 32.5], [-7.01, 11.38, 31.7], [-0.12, 6.91, 30.9], [-7.44, 13.62, 30.09], [-7.01, 11.38, 29.28], [-0.12, 6.91, 28.47], [-7.43, 13.62, 27.71], [-7.0, 11.38, 26.83], [-0.1, 6.91, 26.07], [-7.42, 13.66, 25.37], [-6.96, 11.59, 24.43], [-8.3, 7.65, 36.52], [-1.41, 3.18, 35.72], [-8.73, 9.89, 34.91], [-8.3, 7.65, 34.11], [-1.41, 3.18, 33.31], [-8.73, 9.89, 32.5], [-8.3, 7.65, 31.7], [-1.41, 3.18, 30.9], [-8.73, 9.89, 30.09], [-8.3, 7.65, 29.3], [-1.4, 3.17, 28.5], [-8.73, 9.89, 27.68], [-8.28, 7.64, 26.92], [-1.39, 3.16, 26.12], [-8.64, 9.96, 25.22], [-8.26, 7.65, 24.52]], "largest_force_eV_per_A": 0.305}, "notes_on_the_results": {"warnings": ["The joined cell has rearranged, moving an atom of P in MnPS₃ by 1.8 Å, and another search could end elsewhere.", "The crystals have begun to react or mix, and the values include that. These atoms have lost at least half of their shortest bonds to their own crystal, and are bonded to the other: 1 S of MnPS₃ (from P to Co), 1 P of MnPS₃ (from S to Co) and 1 S of MnPS₃ (from P to Mn).", "Relaxation hadn't settled in the joined cell (0.30 eV/Å)."]}, "run_times": ["structure search with the learned potential PET-MAD and D3 (202 atoms): 136 s on 16 vCPUs (Intel Xeon).", "r²SCAN+rVV10 potentials and edges of a bulk crystal in our DFT code (10 atoms): 22 s on 16 vCPUs (AMD EPYC).", "HSE06 band edges of a bulk crystal in our DFT code (10 atoms): 52 s on 16 vCPUs (AMD EPYC).", "r²SCAN+rVV10 relaxation of a slab in our DFT code (202 atoms): 4,834 s on 60 vCPUs (AMD EPYC).", "r²SCAN+rVV10 relaxation of a slab in our DFT code, 11 runs (90 to 202 atoms): 71 to 4,250 s each on 16 vCPUs (AMD EPYC, Intel Xeon).", "r²SCAN+rVV10 single point of a slab in our DFT code, 3 runs (202 atoms): 1,014 to 1,129 s each on 60 vCPUs (AMD EPYC).", "r²SCAN+rVV10 single point of a slab in our DFT code, 4 runs (90 to 112 atoms): 107 to 862 s each on 16 vCPUs (AMD EPYC).", "r²SCAN+rVV10 relaxation of a slab in our DFT code, with no result as it stopped with an error, 2 runs: 12,032 to 20,952 s each on 16 vCPUs (AMD EPYC, Intel Xeon)."]}